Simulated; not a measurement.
{"series": "Paramagnetic Hg on a site of a group-IV crystal, at the charge +1, with S = 3/2", "what_changes": "the host or the site, and with them perhaps the atom that holds the spin", "about": "These values are gathered from the members' own records, and the series may have further members that aren't given here. A pair of members is compared in the methods that have both. The methods disagree on it if two put it in opposite orders, each by more than any stated margin, and it's otherwise too close to tell if one is within that margin. Signs are counted likewise. A percentage is null where the mean size is within the margin. Agreement between methods doesn't show that they're right.", "quantities": [{"quantity": "the isotropic hyperfine coupling of ¹⁹⁹Hg, in MHz", "methods_and_checks": ["These are calculated by DFT in VASP, in HSE06, a dielectric-dependent PBE0, r²SCAN and PBEsol, all at HSE06's static structure, with no spin–orbit coupling. Even in the hybrids, a small isotropic part can be off by tens of per cent or more for that reason, as each record's tests on radicals show. Each cell has one k-point. For the same spin density a coupling goes as 1/S. Against measured couplings, HSE06's median error in size was 7% for nuclei other than transition-metal guests' own, which passed our check, and 39% for those, which missed it: d³ and d⁵ ions were too small, and the d⁷ and d⁸ ions of Co, Ni and Cu too large."], "members": [{"member": "Hg_C(+1) in diamond", "note": "The a of Hg is rough here, as it leaves out the core's polarisation. VASP's term for that is 14% of it in PBEsol.", "HSE06": -1251.0, "DD-PBE0": -1083.0, "r²SCAN": -1316.0}, {"member": "Hg_Si(+1) in 4H-SiC", "note": "on the hexagonal site of Si. The a of Hg is rough here, as it leaves out the core's polarisation. VASP's term for that is 15% of it in PBEsol.", "HSE06": -1130.0, "DD-PBE0": -893.0, "r²SCAN": -1047.0}, {"member": "Hg_Si(+1) in SiGe, ordered as zinc blende (the real alloy is random)", "note": "another state is close; its one k-point may be rough; its spin is spread widely. In PBEsol this coupling differs between the one k-point and a mesh by 21% of the larger.", "HSE06": -484.0, "DD-PBE0": -281.0, "r²SCAN": -456.0, "PBEsol": -126.0}]}, {"quantity": "the net spin in the space that is nearer to the guest than to any other atom, in electrons", "methods_and_checks": ["These are calculated by DFT in VASP, in HSE06, a dielectric-dependent PBE0, r²SCAN and PBEsol, all at HSE06's static structure, with no spin–orbit coupling. Even in the hybrids, a small isotropic part can be off by tens of per cent or more for that reason, as each record's tests on radicals show. Each cell has one k-point. For the same spin density a coupling goes as 1/S. Against measured couplings, HSE06's median error in size was 7% for nuclei other than transition-metal guests' own, which passed our check, and 39% for those, which missed it: d³ and d⁵ ions were too small, and the d⁷ and d⁸ ions of Co, Ni and Cu too large."], "members": [{"member": "Hg_C(+1) in diamond", "HSE06": 0.38, "DD-PBE0": 0.384, "r²SCAN": 0.364, "PBEsol": 0.389}, {"member": "Hg_Si(+1) in 4H-SiC", "note": "on the hexagonal site of Si", "HSE06": 0.3, "DD-PBE0": 0.3, "r²SCAN": 0.287, "PBEsol": 0.285}, {"member": "Hg_Si(+1) in SiGe, ordered as zinc blende (the real alloy is random)", "note": "another state is close; its one k-point may be rough; its spin is spread widely", "HSE06": 0.34, "DD-PBE0": 0.286, "r²SCAN": 0.289, "PBEsol": 0.242}], "agreement": {"margin": 0.02, "all methods": {"on_each_member's_sign": {"agree": 3, "disagree": 0}, "on_each_pair's_order": {"agree": 2, "disagree": 1}}, "DD-PBE0 against HSE06": {"on_each_member's_sign": {"agree": 3, "disagree": 0}, "on_each_pair's_order": {"agree": 2, "disagree": 0, "too_close_to_tell": 1}, "mean_difference": -0.0167, "mean_absolute_difference_as_percent_of_the_mean_size": 5.7, "mean_absolute_difference_in_changes_between_members_as_percent_of_their_mean_size": 72.5}, "r²SCAN against HSE06": {"on_each_member's_sign": {"agree": 3, "disagree": 0}, "on_each_pair's_order": {"agree": 2, "disagree": 0, "too_close_to_tell": 1}, "mean_difference": -0.0267, "mean_absolute_difference_as_percent_of_the_mean_size": 7.8, "mean_absolute_difference_in_changes_between_members_as_percent_of_their_mean_size": 47.5}, "PBEsol against HSE06": {"on_each_member's_sign": {"agree": 3, "disagree": 0}, "on_each_pair's_order": {"agree": 2, "disagree": 1}, "mean_difference": -0.0347, "mean_absolute_difference_as_percent_of_the_mean_size": 12.0, "mean_absolute_difference_in_changes_between_members_as_percent_of_their_mean_size": 133.8}}}]}